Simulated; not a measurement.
{"formula": "Ni3V2S8", "space_group": "Pbam", "property": "elastic stiffness", "method": {"name": "r²SCAN, from the stresses under strains of about 1% with the atoms relaxed, at 0 K", "program": "dft", "known_error": "In our tests of r²SCAN on semiconductors and insulators without moments, the bulk modulus was typically 6% from the measured one (167 crystals), and the shear modulus 4%, mostly too high (57). The strained cells have tetrahedra with Blöchl's correction."}, "notes": ["The constants are the independent ones, in Voigt's notation, with x along a and y in the plane of a and b.", "The first three moduli are a polycrystal's, as Hill's means of Reuss's and Voigt's bounds, and they give the sound speeds and the Debye temperature. The hydrostatic bulk modulus is a single crystal's, in the limit of zero pressure. The minimum conductivity is Cahill's estimate of what vibrations alone would carry in the same solid fully disordered, at high temperature, and isn't the crystal's.", "An elastically stable crystal can still have unstable vibrations."], "caution": "The crystal's structure or ground state is in some doubt; see the notes after the results.", "structure": {"cell": {"a": 10.017, "b": 13.882, "c": 3.246}, "sites": [["Ni", "2a", 0, 0, 0], ["Ni", "4g", 0.1407, 0.269, 0], ["V", "4h", 0.1927, 0.8737, 0.5], ["S", "4g", 0.0242, 0.8441, 0], ["S", "4g", 0.2169, 0.9958, 0], ["S", "4h", 0.0769, 0.3664, 0.5], ["S", "4h", 0.2334, 0.711, 0.5]], "relaxed_in": "r²SCAN", "starting_structure": "a guess, made by putting other elements into another crystal's structure, and relaxing or resizing it with learned potentials"}, "values": {"bulk_modulus_GPa": 40.8, "shear_modulus_GPa": 31.9, "young_modulus_GPa": 75.9, "poisson_ratio": 0.19, "elastically_stable": true, "elastic_constants_GPa": {"C11": 52.5, "C12": 17.6, "C13": 14.6, "C22": 76.2, "C23": 17.3, "C33": 179, "C44": 18.2, "C55": 29.1, "C66": 43.6}, "density_g_per_cm3": 3.93, "hydrostatic_bulk_modulus_GPa": 36.4, "bulk_modulus_bounds_GPa": [36.4, 45.1], "shear_modulus_bounds_GPa": [28.4, 35.4], "universal_anisotropy_index": 1.5, "bulk_over_shear_modulus": 1.28, "young_moduli_along_x_y_z_GPa": [47.8, 69.4, 172], "linear_compressibilities_along_x_y_z_per_TPa": [15.1, 8.84, 3.51], "longitudinal_sound_speed_km_per_s": 4.6, "transverse_sound_speed_km_per_s": 2.85, "mean_sound_speed_km_per_s": 3.14, "debye_temperature_K": 361, "minimum_lattice_thermal_conductivity_W_per_m_K": 0.85}, "ground_state": {"method": "r²SCAN", "program": "dft", "energy_above_hull_meV_per_atom": 0, "magnetic_order": "none"}, "notes_on_the_results": {"notes": ["The remaining notes are on the crystal's structure and ground state.", "In r²SCAN, a gap as narrow as this crystal's is often half the real one, or less."]}, "run_times": {"this_property": ["r²SCAN relaxation in a fixed cell for the elastic constants, 7 runs (26 atoms, 735 k-points): from 80 s (6 steps) to 2.8 min (5 steps) on 16 vCPUs (AMD EPYC), summing to 13 min.", "r²SCAN single point for the elastic constants (26 atoms, 735 k-points): 40 s on 16 vCPUs (AMD EPYC).", "Together these used 3.6 vCPU-hours."]}}